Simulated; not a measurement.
{"formula": "K2TiTe2Se", "space_group": "P-1", "property": "orbital make-up of the electronic states", "method": {"name": "r²SCAN+rVV10, with Löwdin's projections of the states", "program": "our DFT code", "known_error": "In our tests on 61 crystals, our DFT code and VASP agreed within 0.05 eV on a centre and 1 point on a share nine times in ten, but another choice of orbitals often changes a share by 10 to 60% of itself, and typically moves a centre by 0.1 eV, or by 0.3 for an early metal's d and 0.7 for a metal's p."}, "notes": ["Our DFT code projects the states on free atoms' orbitals, made orthogonal by Löwdin's method, and our own script averages over energy, so counts and shares are approximate.", "A shell's centre is the mean energy of the middle 80% of its filled states, over all its element's atoms, and its marks are the means around their 10% and 90% points. Its count includes its share of the bonds, so a formally empty shell has one too.", "Energies are from the valence-band top, and states are counted down to −17 eV. A shell may have gaps between its marks, so its centre is a mean and needn't be a level. Weight in a distant band can pull a mark far out, and the centre too.", "The shares of the highest filled and the lowest empty state are means over any states that are degenerate with them. Those within 0.3 eV can differ, since a flatter band nearby can outweigh that state.", "The rest of the states lies in shells that aren't named, such as most elements' outer s, or in no orbital, as between the atoms. Most metals' empty p shells aren't projected on, so their neighbours' counts and shares take in part of that weight.", "These states are calculated without spin–orbit coupling, which would split Se 4p and Te 5p.", "The remaining notes are on the crystal's structure and ground state.", "Without spin–orbit coupling, a narrow gap in r²SCAN+rVV10 of a compound of Sb, Te, Hg or Tl can be too wide as well as too narrow."], "structure": {"cell": {"a": 7.136, "b": 7.724, "c": 8.896, "alpha": 74.86, "beta": 72.06, "gamma": 69.18}, "sites": [["K", "2i", 0.0936, 0.1822, 0.1455], ["K", "2i", 0.3629, 0.5352, 0.3182], ["Ti", "2i", 0.3715, 0.0536, 0.6762], ["Te", "2i", 0.1452, 0.3835, 0.7285], ["Te", "2i", 0.3792, 0.8088, 0.9311], ["Se", "2i", 0.2849, 0.9362, 0.4833]], "relaxed_in": "r²SCAN+rVV10", "starting_structure": "a guess, made by putting other elements into another crystal's structure, and relaxing or resizing it with learned potentials"}, "values": {"filled_shells": {"K 3p": {"electrons_per_atom": 6.0, "centre_eV": -13.46, "lower_mark_eV": -13.6, "upper_mark_eV": -13.4}, "Ti 3d": {"electrons_per_atom": 2.7, "centre_eV": -1.75, "lower_mark_eV": -4.6, "upper_mark_eV": -0.7}, "Te 5s": {"electrons_per_atom": 1.8, "centre_eV": -9.65, "lower_mark_eV": -9.8, "upper_mark_eV": -9.4}, "Te 5p": {"electrons_per_atom": 4.8, "centre_eV": -1.1, "lower_mark_eV": -2.0, "upper_mark_eV": -0.3}, "Se 4p": {"electrons_per_atom": 4.7, "centre_eV": -2.49, "lower_mark_eV": -3.3, "upper_mark_eV": -1.1}}, "shares_within_0.3_eV_of_the_valence_band_top_percent": {"Te 5p": 79, "Se 4p": 13, "Ti 3d": 5, "the rest": 3}, "shares_within_0.3_eV_of_the_conduction_band_bottom_percent": {"Ti 3d": 86, "Se 4p": 4, "Te 5p": 3, "the rest": 7}, "shares_of_the_highest_filled_state_percent": {"Te 5p": 77, "Se 4p": 17, "Ti 3d": 3, "the rest": 3}, "shares_of_the_lowest_empty_state_percent": {"Ti 3d": 87, "Se 4p": 4, "Te 5p": 2, "the rest": 6}}, "ground_state": {"method": "r²SCAN+rVV10", "program": "our DFT code", "energy_above_hull_meV_per_atom": 25, "magnetic_order": "none"}, "notes_on_the_results": {"notes": ["The highest energy at which K 3p holds most of the states is −13.38 eV, and the next band begins 0.65 eV above that."]}, "run_times": {"this_property": ["Our DFT code, r²SCAN+rVV10 single point with density of states (12 atoms, 48 k-points, 504-point k-mesh for the density of states): 1.8 min on 16 vCPUs (Intel Xeon)."]}}